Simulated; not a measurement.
{"material": "P4/mcc NbTe₄(110) on C2/c Nb₂O₅(001)", "family": "metals on semiconductors and insulators", "design": {"substrate": "Nb2O5", "film": "NbTe4", "fit": 1}, "method": "One abrupt interface between two stoichiometric slabs in vacuum, at 0 K, with the film strained to the substrate. Indices are on the axes of each space group's standard setting. Each crystal was relaxed beforehand in r²SCAN+rVV10 in VASP. The learned potential PET-MAD ranked its faces and endings, and with D3 chose the arrangement, and but for magnetic metals and some other magnets set the film's thinning and inner displacements and each slab's far face, which DFT holds as they are. r²SCAN+rVV10 in our DFT code (PAW, 480 eV, dipole correction) relaxed up to 6 Å on each side of the interface, and the same atoms of each slab alone, for up to three pairs of endings. The values are those of the pair with the highest work of separation less the cost of its two cuts, which is the potential's less what the bare slabs gain in DFT. Band edges are those of the unstrained bulk crystals in HSE06, plus any spin–orbit shift from r²SCAN in VASP, lined up by the atoms' potentials in each slab's middle, and followed to the interface along any field there.", "check_against_measurements": {"summary": "The barriers were compared with published measurements on 249 pairs, whatever face was measured and with a pair's two barriers related by its measured gap, and were 0.45 eV off for electrons and 0.53 for holes (root mean square), with the largest misses on wide gaps. Their differences between two substrates under one metal beat predicting none, though for electrons only narrowly without the gaps of over 5 eV, but those between two metals on one substrate didn't: they were 0.44 eV off against 0.38, though 70% of those measured at 0.2 eV or more had the right sign. The works were compared with those of 62 pairs, mostly from liquid drops on ceramics or glass and then raised by 28% (the median by which the solid metals' calculated surface energies exceed their liquids' measured surface tensions), and were 0.76 J/m² too high on average, most of all on nitrides, SiC and diamond, and their differences were worse than predicting none (1.04 against 0.54 J/m²). The dipole is unchecked. Where two metals' barriers were calculated to differ by 0.65 eV or more, the measured difference was typically a third of that, so a ranking of metals is the calculation's, and may not hold in real contacts. The 25 electron barriers that were calculated at 0.6 eV or less, with 1.5 eV or more for holes, were 0.5 eV too low on average. About a fifth of the library was added after this comparison: most of its magnets, ordered alloys and semimetals, every crystal of over 24 atoms, and those with Pr, Nd or a noble gas. Eleven electron barriers with those metals, seven of them Cr's, were then 0.77 eV off, or 0.43 without Cr on BN, which was 2.2 eV too low. Three more were stopped unfinished.", "properties": {"electron barrier": {"bar": "missed, with an error in a change of substrate of 0.63 eV, against a bar of 0.40 and 1.31 for predicting no change", "least_change_taken_as_resolved": "0.65 eV"}, "hole barrier": {"bar": "missed, with an error in a change of substrate of 0.80 eV, against a bar of 0.40 and 1.71 for predicting no change", "least_change_taken_as_resolved": "0.8 eV"}}, "failed": {"a barrier's change between two metals on one substrate": "an error of 0.44 eV, against a bar of 0.40 and 0.38 for predicting no change", "work of separation": "an error in a change of 1.04 J/m², against a bar of 0.45 and 0.54 for predicting no change"}}, "known_limit": "Against measurements of liquid metals on crystals with a gap, this method's works of separation did worse than predicting no change. They are those of ideal, clean faces, and can be many times the measured ones, above all on diamond, SiC and nitrides. Our DFT code often warns that a k-mesh, which is shifted off Γ, lacks the crystal's symmetry. For 107 bulk crystals with that warning, the HSE06 gaps were within 0.1 eV of VASP's. Its effect on the slabs is untested.", "warnings": ["Nothing tests how far the two crystals would react in time, or whether this interface could be grown. Other faces, endings or oxygen contents can give very different values."], "caution": "Some of these results are doubtful; see the notes after them.", "substrate": {"formula": "Nb2O5", "space_group": "C2/c", "lattice_lengths_A": [12.77, 4.868, 5.545], "face": "(001)", "cells_in_the_ending": 1, "outer_planes_before_relaxing": "O, O at 0.9 Å, Nb₂O at 1.5 Å, O at 2.2 Å", "on_the_relaxed_bare_face": "each element's outermost atom lies at a depth of 0.0 Å for O and 1.4 Å for Nb", "hse06_gap_eV": 4.11, "r2scan_rvv10_gap_without_spin_orbit_coupling_eV": 3.09, "spin_orbit_coupling_included": true, "bare_ionisation_energy_eV": 8.95, "bare_electron_affinity_eV": 4.84}, "film": {"formula": "NbTe4", "space_group": "P4/mcc", "lattice_lengths_A": [6.55, 6.55, 6.895], "face": "(110)", "cells_in_the_ending": 1, "outer_planes_before_relaxing": "Te₂, Te₂ at 1.3 Å, Nb₂ at 2.2 Å", "on_the_relaxed_bare_face": "each element's outermost atom lies at a depth of 0.0 Å for Te and 2.2 Å for Nb", "note": "The lattice lengths are the unstrained crystal's, and the bare levels the strained film's.", "bare_work_function_eV": 3.96}, "fit": "2 cells of NbTe₄(110) on 4 of Nb₂O₅(001), with [001] along [1-10], in 124.3 Å² and 256 atoms; the film is strained by −0.8% and −1.9% in the plane and +1.0% along its normal", "values": {"electron_barrier_eV": 0.3, "hole_barrier_eV": 3.81, "work_of_separation_J_per_m2": 0.22, "shortest_distance_across_A": 2.95, "interface_dipole_eV": -1.18}, "standard_errors": {"electron_barrier_eV": 0.2, "hole_barrier_eV": 0.2, "interface_dipole_eV": 0.2}, "definitions": {"electron_barrier_eV": "The substrate's conduction edge less the Fermi level.", "hole_barrier_eV": "The Fermi level less the substrate's valence edge.", "work_of_separation_J_per_m2": "The energy to part the interface into two relaxed slabs, with the film still strained.", "shortest_distance_across_A": "The shortest distance between an atom of the substrate and one of the film.", "interface_dipole_eV": "How far joining raises the film's levels against the substrate's, from where a common vacuum level puts them.", "standard_errors": "Rough allowances for tied endings, a field in a slab, charge in r²SCAN's bands or a semimetal's gap on the k-mesh. They aren't statistical, and leave out the method's own error."}, "search": ["the learned potential PET-MAD, with D3's dispersion, relaxed 32 placings, and has a work of separation of 0.31 J/m² for this one", "Nb₂O₅ ends, before relaxing and in one cell of its face, in O, O at 0.9 Å, Nb₂O at 1.5 Å, O at 2.2 Å", "NbTe₄ ends, before relaxing and in one cell of its face, in Te₂, Te₂ at 1.3 Å, Nb₂ at 2.2 Å"], "other_endings": [], "bonding": "shortest distance across 2.95 Å (Te–O, the film's atom first); contacts within 1.17 times their covalent radii and 0.7 Å of both atoms' shortest: none", "structure": {"cell_A": [[2.434, 6.385, 0.0], [-17.038, 6.385, 0.0], [0.0, 0.0, 48.0]], "symbols": "O O Nb O Nb O O O O Nb O Nb O O O O Nb O Nb O O O O Nb O Nb O O O O Nb O Nb O O O O Nb O Nb O O O O Nb O Nb O O O O Nb O Nb O O O O Nb O Nb O O O O Nb O Nb O O O O Nb O Nb O O O O Nb O Nb O O O O Nb O Nb O O O O Nb O Nb O O O O Nb O Nb O O O O Nb O Nb O O O O Nb O Nb O O O O Nb O Nb O O O O Nb O Nb O O O O Nb O Nb O O O O Nb O Nb O O O O Nb O Nb O O O O Nb O Nb O O O O Nb O Nb O O O O Nb O Nb O O O O Nb O Nb O O O O Nb O Nb O O O O Nb O Nb O O Te Te Te Te Nb Nb Te Te Te Te Te Te Te Te Nb Nb Te Te Te Te Te Te Te Te Nb Nb Te Te Te Te Te Te Te Te Nb Nb Te Te Te Te Te Te Te Te Nb Nb Te Te Te Te Te Te Te Te Nb Nb Te Te Te Te", "substrate_atoms": 196, "positions_from_the_learned_potential_A": [[-7.5, 6.71, 6.69], [-9.89, 7.81, 7.63], [-8.43, 6.46, 8.08], [-11.33, 10.93, 7.84], [-10.95, 9.13, 8.43], [-12.53, 8.3, 8.99], [-14.3, 12.18, 9.39], [-10.04, 9.39, 9.93], [-9.42, 6.79, 10.34], [-13.35, 12.12, 10.95], [-12.67, 10.35, 10.92], [-8.49, 8.52, 11.02], [-11.82, 7.55, 11.65], [-12.45, 5.05, 12.16], [-9.46, 8.55, 12.52], [-14.96, 6.04, 13.03], [-11.0, 11.41, 13.67], [-11.68, 9.63, 13.68], [-11.0, 7.84, 13.68], [-7.65, 6.82, 14.33], [-9.46, 10.7, 14.84], [-10.01, 7.83, 15.19], [-11.82, 11.71, 15.7], [-13.35, 10.69, 16.35], [-12.66, 8.91, 16.36], [-8.48, 7.12, 16.36], [-14.25, 12.49, 17.01], [-10.01, 9.98, 17.52], [-9.46, 7.11, 17.87], [-12.52, 10.99, 18.38], [-11.0, 9.97, 19.03], [-11.68, 8.19, 19.03], [-11.0, 6.4, 19.04], [-12.52, 5.38, 19.68], [-9.43, 9.23, 20.14], [-10.01, 6.36, 20.57], [-11.8, 10.24, 21.07], [-8.49, 9.29, 21.65], [-7.79, 7.46, 21.79], [-13.35, 5.69, 21.73], [-11.83, 4.63, 22.35], [-10.06, 8.42, 22.73], [-14.28, 5.6, 23.33], [-12.54, 9.49, 23.72], [-10.95, 8.67, 24.23], [-11.36, 6.86, 24.79], [-13.33, 11.33, 24.54], [-9.91, 10.02, 25.02], [-12.49, 11.11, 26.03], [-2.63, 6.71, 6.69], [-5.02, 7.81, 7.63], [-3.57, 6.46, 8.08], [-8.9, 4.54, 7.84], [-6.08, 9.13, 8.43], [-7.66, 8.3, 8.99], [-11.86, 5.8, 9.39], [-7.61, 3.0, 9.93], [-4.55, 6.79, 10.34], [-10.92, 5.74, 10.95], [-10.24, 3.96, 10.92], [-3.62, 8.52, 11.02], [-6.95, 7.55, 11.65], [-7.58, 5.05, 12.16], [-4.59, 8.55, 12.52], [-10.09, 6.04, 13.03], [-8.56, 5.02, 13.67], [-6.82, 9.63, 13.68], [-6.13, 7.84, 13.68], [-2.79, 6.82, 14.33], [-7.03, 4.31, 14.84], [-5.14, 7.83, 15.19], [-9.38, 5.32, 15.7], [-10.91, 4.3, 16.35], [-7.79, 8.91, 16.36], [-3.61, 7.12, 16.36], [-11.82, 6.1, 17.01], [-7.58, 3.59, 17.52], [-4.59, 7.11, 17.87], [-10.09, 4.6, 18.38], [-8.56, 3.58, 19.03], [-6.82, 8.19, 19.03], [-6.13, 6.4, 19.04], [-7.65, 5.38, 19.68], [-6.99, 2.85, 20.14], [-5.15, 6.36, 20.57], [-9.37, 3.86, 21.06], [-6.05, 2.9, 21.65], [-2.92, 7.45, 21.79], [-8.47, 5.7, 21.71], [-6.96, 4.62, 22.37], [-5.18, 8.4, 22.72], [-9.4, 5.62, 23.3], [-7.67, 9.5, 23.71], [-6.09, 8.65, 24.21], [-6.5, 6.86, 24.82], [-10.85, 4.96, 24.54], [-7.48, 3.59, 25.03], [-9.94, 4.77, 25.98], [-12.37, 6.71, 6.69], [-14.76, 7.81, 7.63], [-13.3, 6.46, 8.08], [0.84, 4.54, 7.84], [-15.82, 9.13, 8.43], [-0.36, 1.91, 8.99], [-2.13, 5.8, 9.39], [-14.91, 9.39, 9.93], [-14.29, 6.79, 10.34], [-1.18, 5.74, 10.95], [-0.5, 3.96, 10.92], [-13.35, 8.52, 11.02], [0.35, 1.17, 11.65], [-14.88, 11.44, 12.16], [-14.33, 8.55, 12.52], [-0.35, 6.04, 13.03], [1.18, 5.02, 13.67], [0.49, 3.24, 13.68], [-15.86, 7.84, 13.68], [-12.52, 6.82, 14.33], [-14.33, 10.7, 14.84], [-14.88, 7.83, 15.19], [0.35, 5.32, 15.7], [-1.18, 4.3, 16.35], [-0.49, 2.52, 16.36], [-13.35, 7.12, 16.36], [-2.08, 6.1, 17.01], [-14.88, 9.98, 17.52], [-14.33, 7.11, 17.87], [-0.35, 4.6, 18.38], [1.18, 3.58, 19.03], [0.49, 1.8, 19.03], [-15.86, 6.4, 19.04], [-14.96, 11.77, 19.68], [-14.29, 9.24, 20.14], [-14.89, 6.36, 20.58], [0.36, 3.86, 21.07], [-13.35, 9.28, 21.65], [-12.66, 7.45, 21.79], [1.26, 5.7, 21.72], [-14.27, 11.0, 22.37], [-14.92, 8.4, 22.71], [0.34, 5.6, 23.32], [-0.37, 3.1, 23.71], [-15.82, 8.64, 24.21], [-16.23, 6.85, 24.81], [-1.11, 4.94, 24.54], [-14.79, 9.98, 25.02], [-0.25, 4.71, 26.03], [-0.2, 0.32, 6.69], [-2.59, 1.42, 7.63], [1.3, 6.46, 8.08], [-4.03, 4.54, 7.84], [-3.65, 2.75, 8.43], [-2.79, 8.3, 8.99], [-7.0, 5.8, 9.39], [-2.74, 3.0, 9.93], [0.32, 6.79, 10.34], [-6.05, 5.74, 10.95], [-5.37, 3.96, 10.92], [-1.18, 2.14, 11.02], [-2.08, 7.55, 11.65], [-2.71, 5.05, 12.16], [-2.16, 2.17, 12.52], [-5.22, 6.04, 13.03], [-3.69, 5.02, 13.67], [-4.38, 3.24, 13.68], [-3.69, 1.46, 13.68], [-0.35, 0.44, 14.33], [-2.16, 4.31, 14.84], [-2.71, 1.45, 15.19], [-4.52, 5.32, 15.7], [-6.04, 4.3, 16.35], [-5.35, 2.52, 16.36], [-1.18, 0.74, 16.36], [-6.95, 6.1, 17.01], [-2.71, 3.59, 17.52], [0.28, 7.11, 17.87], [-5.22, 4.6, 18.38], [-3.69, 3.58, 19.03], [-4.38, 1.8, 19.03], [-1.26, 6.4, 19.04], [-2.79, 5.38, 19.68], [-2.12, 2.84, 20.14], [-0.28, 6.36, 20.58], [-4.5, 3.86, 21.07], [-1.19, 2.9, 21.65], [-0.49, 1.07, 21.8], [-3.62, 5.69, 21.73], [-2.1, 4.62, 22.37], [-2.75, 2.03, 22.74], [-4.55, 5.61, 23.32], [-5.24, 3.1, 23.72], [-3.65, 2.27, 24.24], [-1.61, 6.84, 24.8], [-6.03, 4.96, 24.54], [-2.6, 3.62, 25.02], [-5.15, 4.73, 26.0], [-11.86, 8.78, 41.31], [-3.46, 1.99, 41.31], [-0.95, 4.68, 40.32], [-14.37, 6.08, 40.33], [-3.4, 3.8, 39.08], [-2.18, 6.99, 39.08], [-13.38, 9.36, 38.38], [-1.94, 1.41, 38.38], [-2.02, 5.09, 36.89], [-13.31, 5.68, 36.89], [0.65, 4.09, 36.79], [-15.98, 6.67, 36.79], [-13.55, 9.4, 35.43], [-1.77, 1.36, 35.43], [-16.18, 8.57, 34.58], [-14.96, 11.77, 34.58], [-0.55, 4.55, 33.73], [-14.77, 6.21, 33.73], [-14.77, 9.86, 32.39], [-0.57, 0.9, 32.39], [-12.1, 8.86, 32.32], [-3.23, 1.92, 32.31], [-0.73, 4.62, 30.76], [-14.59, 6.15, 30.75], [-3.43, 3.83, 30.11], [-2.2, 7.03, 30.12], [-13.09, 9.22, 28.82], [-2.22, 1.53, 28.84], [-2.38, 5.27, 27.87], [-12.9, 5.49, 27.86], [-3.34, 5.59, 41.31], [-11.98, 5.18, 41.31], [-9.47, 7.88, 40.32], [-5.85, 2.89, 40.33], [-11.92, 6.99, 39.08], [-10.7, 10.18, 39.08], [-4.86, 6.17, 38.38], [-10.46, 4.6, 38.38], [-10.54, 8.28, 36.89], [-4.79, 2.49, 36.89], [-7.87, 7.28, 36.79], [-7.46, 3.48, 36.79], [-5.04, 6.21, 35.43], [-10.28, 4.55, 35.43], [-7.66, 5.38, 34.58], [-6.44, 8.58, 34.58], [-9.07, 7.75, 33.73], [-6.25, 3.02, 33.73], [-6.22, 6.66, 32.4], [-9.11, 4.09, 32.41], [-3.55, 5.69, 32.33], [-11.78, 5.07, 32.36], [-9.21, 7.76, 30.84], [-6.11, 3.01, 30.81], [-11.88, 6.95, 30.15], [-10.68, 10.14, 30.14], [-4.69, 6.15, 28.95], [-10.61, 4.64, 29.03], [-10.71, 8.32, 27.9], [-4.57, 2.45, 27.85]], "relaxed_positions_A": [[-7.5, 6.71, 6.69], [-9.89, 7.81, 7.63], [-8.43, 6.46, 8.08], [-11.33, 10.93, 7.84], [-10.95, 9.13, 8.43], [-12.53, 8.3, 8.99], [-14.3, 12.18, 9.39], [-10.04, 9.39, 9.93], [-9.42, 6.79, 10.34], [-13.35, 12.12, 10.95], [-12.67, 10.35, 10.92], [-8.49, 8.52, 11.02], [-11.82, 7.55, 11.65], [-12.45, 5.05, 12.16], [-9.46, 8.55, 12.52], [-14.96, 6.04, 13.03], [-11.0, 11.41, 13.67], [-11.68, 9.63, 13.68], [-11.0, 7.84, 13.68], [-7.65, 6.82, 14.33], [-9.46, 10.7, 14.84], [-10.01, 7.83, 15.19], [-11.82, 11.71, 15.7], [-13.35, 10.69, 16.35], [-12.66, 8.91, 16.36], [-8.48, 7.12, 16.36], [-14.25, 12.49, 17.01], [-10.01, 9.98, 17.52], [-9.46, 7.11, 17.87], [-12.52, 10.99, 18.38], [-11.0, 9.97, 19.03], [-11.68, 8.19, 19.03], [-11.0, 6.4, 19.04], [-12.52, 5.38, 19.68], [-9.44, 9.23, 20.15], [-10.01, 6.37, 20.55], [-11.8, 10.25, 21.05], [-8.48, 9.28, 21.66], [-7.78, 7.46, 21.76], [-13.35, 5.68, 21.74], [-11.83, 4.63, 22.33], [-10.04, 8.43, 22.78], [-14.29, 5.6, 23.3], [-12.54, 9.49, 23.69], [-10.96, 8.68, 24.27], [-11.35, 6.86, 24.79], [-13.34, 11.33, 24.56], [-9.9, 10.05, 25.01], [-12.43, 11.03, 25.97], [-2.63, 6.71, 6.69], [-5.02, 7.81, 7.63], [-3.57, 6.46, 8.08], [-8.9, 4.54, 7.84], [-6.08, 9.13, 8.43], [-7.66, 8.3, 8.99], [-11.86, 5.8, 9.39], [-7.61, 3.0, 9.93], [-4.55, 6.79, 10.34], [-10.92, 5.74, 10.95], [-10.24, 3.96, 10.92], [-3.62, 8.52, 11.02], [-6.95, 7.55, 11.65], [-7.58, 5.05, 12.16], [-4.59, 8.55, 12.52], [-10.09, 6.04, 13.03], [-8.56, 5.02, 13.67], [-6.82, 9.63, 13.68], [-6.13, 7.84, 13.68], [-2.79, 6.82, 14.33], [-7.03, 4.31, 14.84], [-5.14, 7.83, 15.19], [-9.38, 5.32, 15.7], [-10.91, 4.3, 16.35], [-7.79, 8.91, 16.36], [-3.61, 7.12, 16.36], [-11.82, 6.1, 17.01], [-7.58, 3.59, 17.52], [-4.59, 7.11, 17.87], [-10.09, 4.6, 18.38], [-8.56, 3.58, 19.03], [-6.82, 8.19, 19.03], [-6.13, 6.4, 19.04], [-7.65, 5.38, 19.68], [-7.0, 2.86, 20.15], [-5.14, 6.36, 20.55], [-9.37, 3.86, 21.05], [-6.04, 2.89, 21.66], [-2.91, 7.45, 21.77], [-8.47, 5.69, 21.72], [-6.97, 4.62, 22.34], [-5.17, 8.41, 22.75], [-9.41, 5.62, 23.28], [-7.66, 9.5, 23.68], [-6.08, 8.67, 24.24], [-6.48, 6.88, 24.82], [-10.87, 4.97, 24.56], [-7.46, 3.61, 25.03], [-9.89, 4.71, 25.94], [-12.37, 6.71, 6.69], [-14.76, 7.81, 7.63], [-13.3, 6.46, 8.08], [0.84, 4.54, 7.84], [-15.82, 9.13, 8.43], [-0.36, 1.91, 8.99], [-2.13, 5.8, 9.39], [-14.91, 9.39, 9.93], [-14.29, 6.79, 10.34], [-1.18, 5.74, 10.95], [-0.5, 3.96, 10.92], [-13.35, 8.52, 11.02], [0.35, 1.17, 11.65], [-14.88, 11.44, 12.16], [-14.33, 8.55, 12.52], [-0.35, 6.04, 13.03], [1.18, 5.02, 13.67], [0.49, 3.24, 13.68], [-15.86, 7.84, 13.68], [-12.52, 6.82, 14.33], [-14.33, 10.7, 14.84], [-14.88, 7.83, 15.19], [0.35, 5.32, 15.7], [-1.18, 4.3, 16.35], [-0.49, 2.52, 16.36], [-13.35, 7.12, 16.36], [-2.08, 6.1, 17.01], [-14.88, 9.98, 17.52], [-14.33, 7.11, 17.87], [-0.35, 4.6, 18.38], [1.18, 3.58, 19.03], [0.49, 1.8, 19.03], [-15.86, 6.4, 19.04], [-14.96, 11.77, 19.68], [-14.3, 9.24, 20.14], [-14.88, 6.36, 20.56], [0.36, 3.86, 21.05], [-13.34, 9.26, 21.66], [-12.65, 7.45, 21.76], [1.26, 5.68, 21.73], [-14.27, 11.0, 22.34], [-14.91, 8.39, 22.73], [0.33, 5.6, 23.3], [-0.36, 3.1, 23.68], [-15.83, 8.64, 24.23], [-16.21, 6.85, 24.83], [-1.12, 4.94, 24.58], [-14.79, 9.98, 25.01], [-0.16, 4.66, 25.97], [-0.2, 0.32, 6.69], [-2.59, 1.42, 7.63], [1.3, 6.46, 8.08], [-4.03, 4.54, 7.84], [-3.65, 2.75, 8.43], [-2.79, 8.3, 8.99], [-7.0, 5.8, 9.39], [-2.74, 3.0, 9.93], [0.32, 6.79, 10.34], [-6.05, 5.74, 10.95], [-5.37, 3.96, 10.92], [-1.18, 2.14, 11.02], [-2.08, 7.55, 11.65], [-2.71, 5.05, 12.16], [-2.16, 2.17, 12.52], [-5.22, 6.04, 13.03], [-3.69, 5.02, 13.67], [-4.38, 3.24, 13.68], [-3.69, 1.46, 13.68], [-0.35, 0.44, 14.33], [-2.16, 4.31, 14.84], [-2.71, 1.45, 15.19], [-4.52, 5.32, 15.7], [-6.04, 4.3, 16.35], [-5.35, 2.52, 16.36], [-1.18, 0.74, 16.36], [-6.95, 6.1, 17.01], [-2.71, 3.59, 17.52], [0.28, 7.11, 17.87], [-5.22, 4.6, 18.38], [-3.69, 3.58, 19.03], [-4.38, 1.8, 19.03], [-1.26, 6.4, 19.04], [-2.79, 5.38, 19.68], [-2.13, 2.85, 20.14], [-0.27, 6.36, 20.56], [-4.5, 3.86, 21.05], [-1.19, 2.88, 21.66], [-0.48, 1.06, 21.77], [-3.6, 5.68, 21.74], [-2.1, 4.62, 22.34], [-2.74, 2.03, 22.76], [-4.56, 5.62, 23.3], [-5.23, 3.11, 23.7], [-3.65, 2.27, 24.27], [-1.58, 6.84, 24.8], [-6.03, 4.97, 24.56], [-2.59, 3.62, 25.02], [-5.08, 4.74, 25.96], [-11.86, 8.8, 41.43], [-3.47, 2.0, 41.43], [-0.96, 4.7, 40.44], [-14.38, 6.1, 40.44], [-3.41, 3.81, 39.2], [-2.19, 7.0, 39.19], [-13.39, 9.38, 38.49], [-1.95, 1.42, 38.49], [-2.02, 5.1, 37.0], [-13.32, 5.7, 37.0], [0.64, 4.11, 36.9], [-15.99, 6.69, 36.9], [-13.56, 9.42, 35.55], [-1.77, 1.37, 35.55], [-16.19, 8.59, 34.69], [-14.97, 11.78, 34.69], [-0.56, 4.57, 33.84], [-14.78, 6.23, 33.84], [-14.76, 9.87, 32.53], [-0.58, 0.92, 32.53], [-12.07, 8.87, 32.35], [-3.27, 1.94, 32.33], [-0.78, 4.63, 30.87], [-14.57, 6.17, 30.87], [-3.46, 3.81, 30.15], [-2.22, 7.04, 30.16], [-13.1, 9.24, 28.86], [-2.2, 1.51, 28.87], [-2.44, 5.28, 27.95], [-12.85, 5.53, 27.94], [-3.35, 5.61, 41.43], [-11.99, 5.2, 41.43], [-9.48, 7.89, 40.44], [-5.86, 2.91, 40.44], [-11.93, 7.0, 39.2], [-10.71, 10.19, 39.19], [-4.87, 6.19, 38.49], [-10.47, 4.62, 38.49], [-10.54, 8.3, 37.0], [-4.8, 2.5, 37.0], [-7.88, 7.3, 36.9], [-7.47, 3.49, 36.9], [-5.04, 6.23, 35.55], [-10.29, 4.57, 35.55], [-7.67, 5.4, 34.69], [-6.45, 8.59, 34.69], [-9.07, 7.76, 33.84], [-6.26, 3.03, 33.84], [-6.22, 6.67, 32.54], [-9.12, 4.12, 32.54], [-3.54, 5.68, 32.36], [-11.81, 5.11, 32.39], [-9.22, 7.8, 30.94], [-6.11, 3.01, 30.91], [-11.88, 6.97, 30.19], [-10.67, 10.17, 30.17], [-4.75, 6.17, 29.01], [-10.57, 4.64, 29.08], [-10.71, 8.35, 27.95], [-4.56, 2.41, 27.9]], "largest_force_eV_per_A": 0.064}, "notes_on_the_results": {"warnings": ["The Fermi level has reached r²SCAN's own conduction band, whose carriers hold it back, so the barriers are less sure. The edges are read just behind the relaxed atoms."]}, "run_times": ["structure search with the learned potential PET-MAD and D3 (256 atoms): 553 s on 16 vCPUs (AMD EPYC).", "r²SCAN+rVV10 potentials and edges of a bulk crystal in our DFT code (14 atoms): 8 s on 16 vCPUs (Intel Xeon).", "HSE06 band edges of a bulk crystal in our DFT code (14 atoms): 19 s on 16 vCPUs (Intel Xeon).", "r²SCAN+rVV10 relaxation of a slab in our DFT code, 3 runs (60 to 256 atoms): 109 to 925 s each on 16 vCPUs (AMD EPYC).", "r²SCAN+rVV10 single point of a slab in our DFT code (256 atoms): 467 s on 60 vCPUs (Intel Xeon).", "r²SCAN+rVV10 single point of a slab in our DFT code, 2 runs (60 to 196 atoms): 77 to 231 s each on 16 vCPUs (AMD EPYC)."]}